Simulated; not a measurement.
{"material": "Pnnm Ti₂Se(100) on P4₂/mnm MnF₂(100)", "family": "metals on semiconductors and insulators", "design": {"substrate": "MnF2", "film": "Ti2Se", "fit": 1}, "method": "One abrupt interface between two stoichiometric slabs in vacuum, at 0 K, with the film strained to the substrate. Indices are on the axes of each space group's standard setting. Each crystal was relaxed beforehand in r²SCAN+rVV10 in VASP. The learned potential PET-MAD ranked its faces and endings, and with D3 chose the arrangement, and but for magnetic metals and some other magnets set the film's thinning and inner displacements and each slab's far face, which DFT holds as they are. r²SCAN+rVV10 in our DFT code (PAW, 480 eV, dipole correction) relaxed up to 6 Å on each side of the interface, and the same atoms of each slab alone, for up to three pairs of endings. The values are those of the pair with the highest work of separation less the cost of its two cuts, which is the potential's less what the bare slabs gain in DFT. Band edges are those of the unstrained bulk crystals in HSE06, plus any spin–orbit shift from r²SCAN in VASP, lined up by the atoms' potentials in each slab's middle, and followed to the interface along any field there.", "check_against_measurements": {"summary": "The barriers were compared with published measurements on 249 pairs, whatever face was measured and with a pair's two barriers related by its measured gap, and were 0.45 eV off for electrons and 0.53 for holes (root mean square), with the largest misses on wide gaps. Their differences between two substrates under one metal beat predicting none, though for electrons only narrowly without the gaps of over 5 eV, but those between two metals on one substrate didn't: they were 0.44 eV off against 0.38, though 70% of those measured at 0.2 eV or more had the right sign. The works were compared with those of 62 pairs, mostly from liquid drops on ceramics or glass and then raised by 28% (the median by which the solid metals' calculated surface energies exceed their liquids' measured surface tensions), and were 0.76 J/m² too high on average, most of all on nitrides, SiC and diamond, and their differences were worse than predicting none (1.04 against 0.54 J/m²). The dipole is unchecked. Where two metals' barriers were calculated to differ by 0.65 eV or more, the measured difference was typically a third of that, so a ranking of metals is the calculation's, and may not hold in real contacts. The 25 electron barriers that were calculated at 0.6 eV or less, with 1.5 eV or more for holes, were 0.5 eV too low on average. About a fifth of the library was added after this comparison: most of its magnets, ordered alloys and semimetals, every crystal of over 24 atoms, and those with Pr, Nd or a noble gas. Eleven electron barriers with those metals, seven of them Cr's, were then 0.77 eV off, or 0.43 without Cr on BN, which was 2.2 eV too low. Three more were stopped unfinished.", "properties": {"electron barrier": {"bar": "missed, with an error in a change of substrate of 0.63 eV, against a bar of 0.40 and 1.31 for predicting no change", "least_change_taken_as_resolved": "0.65 eV"}, "hole barrier": {"bar": "missed, with an error in a change of substrate of 0.80 eV, against a bar of 0.40 and 1.71 for predicting no change", "least_change_taken_as_resolved": "0.8 eV"}}, "failed": {"a barrier's change between two metals on one substrate": "an error of 0.44 eV, against a bar of 0.40 and 0.38 for predicting no change", "work of separation": "an error in a change of 1.04 J/m², against a bar of 0.45 and 0.54 for predicting no change"}}, "known_limit": "Against measurements of liquid metals on crystals with a gap, this method's works of separation did worse than predicting no change. They are those of ideal, clean faces, and can be many times the measured ones, above all on diamond, SiC and nitrides.", "warnings": ["HSE06 can miss a magnet's gap by over 1 eV. It makes those of iron(III)'s and chromium(III)'s oxides too wide, and those of manganese(II)'s compounds too narrow.", "Only those faces of Ti₂Se that have small cells were tried, so it may have one of lower energy.", "Nothing tests how far the two crystals would react in time, or whether this interface could be grown. Other faces, endings or oxygen contents can give very different values."], "substrate": {"formula": "MnF2", "space_group": "P4_2/mnm", "lattice_lengths_A": [4.835, 4.835, 3.29], "face": "(100)", "cells_in_the_ending": 1, "outer_planes_before_relaxing": "F, Mn at 0.9 Å, F at 1.9 Å, F at 2.4 Å", "on_the_relaxed_bare_face": "each element's outermost atom lies at a depth of 0.0 Å for F and 0.9 Å for Mn", "space_group_note": "The group is that without the spins. The cell was relaxed in a magnetic order of lower symmetry.", "hse06_gap_eV": 4.82, "r2scan_rvv10_gap_without_spin_orbit_coupling_eV": 2.88, "spin_orbit_coupling_included": false, "bare_ionisation_energy_eV": 7.57, "bare_electron_affinity_eV": 2.75}, "film": {"formula": "Ti2Se", "space_group": "Pnnm", "lattice_lengths_A": [11.706, 14.487, 3.431], "face": "(100)", "cells_in_the_ending": 1, "outer_planes_before_relaxing": "TiSe, Ti at 0.5 Å, Ti₂ at 1.0 Å, TiSe at 1.3 Å", "on_the_relaxed_bare_face": "each element's outermost atom lies at a depth of 0.0 Å for Se and 0.3 Å for Ti", "note": "The lattice lengths are the unstrained crystal's, and the bare levels the strained film's.", "bare_work_function_eV": 3.85}, "fit": "1 cell of Ti₂Se(100) on 3 of MnF₂(100), with [001] along [001], in 47.7 Å² and 108 atoms; the film is strained by +0.1% and −4.1% in the plane and +1.5% along its normal", "values": {"electron_barrier_eV": 1.39, "hole_barrier_eV": 3.43, "work_of_separation_J_per_m2": 1.49, "shortest_distance_across_A": 2.1, "interface_dipole_eV": -0.29}, "standard_errors": {}, "definitions": {"electron_barrier_eV": "The substrate's conduction edge less the Fermi level.", "hole_barrier_eV": "The Fermi level less the substrate's valence edge.", "work_of_separation_J_per_m2": "The energy to part the interface into two relaxed slabs, with the film still strained.", "shortest_distance_across_A": "The shortest distance between an atom of the substrate and one of the film.", "interface_dipole_eV": "How far joining raises the film's levels against the substrate's, from where a common vacuum level puts them."}, "search": ["the learned potential PET-MAD, with D3's dispersion, relaxed 48 placings of 3 pairs of endings, and has a work of separation of 2.00 J/m² for this one", "MnF₂ ends, before relaxing and in one cell of its face, in F, Mn at 0.9 Å, F at 1.9 Å, F at 2.4 Å", "Ti₂Se ends, before relaxing and in one cell of its face, in TiSe, Ti at 0.5 Å, Ti₂ at 1.0 Å, TiSe at 1.3 Å", "the potential has no spin, and was given Zn in place of Mn", "in the search, magnetic MnF₂ kept its bulk's structure throughout"], "other_endings": ["in the same DFT with Ti₂Se ending in Se, TiSe at 0.8 Å, Ti at 1.3 Å, Ti₂ at 1.8 Å (the cut goes through a plane of Se₂, and leaves it partly filled, with Se), which ranks 0.52 J/m² behind: electron barrier 1.77 eV, hole barrier 3.05 eV, dipole −0.46 eV and work of separation 0.95 J/m², with a bare work function of 4.06 eV for Ti₂Se and Ti–F nearest across (its joined cell's furthest atom, of F, moved 0.33 Å)", "in the same DFT with Ti₂Se ending in Se₂, TiSe at 0.8 Å, Ti at 1.3 Å, Ti₂ at 1.8 Å, which ranks 0.60 J/m² behind: electron barrier 1.42 eV, hole barrier 3.40 eV, dipole +0.00 eV and work of separation 0.88 J/m², with a bare work function of 4.16 eV for Ti₂Se and Ti–F nearest across (its joined cell's furthest atom, of F, moved 1.74 Å; less sure, for a rearranged joined cell and an unsettled relaxation)"], "bonding": "shortest distance across 2.10 Å (Ti–F, the film's atom first); contacts within 1.17 times their covalent radii and 0.7 Å of both atoms' shortest: Ti–F 8.4 per nm² at 2.10–2.24 Å, Se–Mn 2.1 per nm² at 2.53 Å, Ti–Mn 2.1 per nm² at 3.21 Å", "magnetism": ["bulk MnF₂ is antiferromagnetic, with 4.6 µB on Mn, which came lowest from 7 collinear starts in VASP's r²SCAN before it was relaxed, by 15 meV for each magnetic atom; longer and non-collinear orders weren't tried, and the real crystal's may differ", "in our DFT code's spheres, which differ from VASP's, its magnetic atoms nearest the interface have 4.0 to 4.2 µB on Mn, against 4.1 µB on Mn at the bare face; inside the slab they have 4.2 µB on Mn", "MnF₂'s cells are counted as magnetic ones, and its slab's moments needn't cancel", "with spins started as in the bulk, the joined cell has −2.1 µB, and its parts 0.0"], "moments_of_the_structures_atoms_bohr_magnetons": [-0.07, -4.18, -0.02, 0.02, 4.2, 0.03, -0.03, -4.2, -0.03, 0.03, 4.2, 0.03, -0.03, -4.2, -0.03, 0.03, 4.18, 0.03, -0.03, -4.18, -0.02, 0.02, 4.18, 0.06, -0.07, -4.18, -0.02, 0.02, 4.2, 0.03, -0.03, -4.2, -0.03, 0.03, 4.2, 0.03, -0.03, -4.2, -0.03, 0.03, 4.2, 0.03, -0.03, -4.2, -0.02, 0.03, 4.06, 0.04, -0.07, -4.18, -0.02, 0.02, 4.2, 0.03, -0.03, -4.2, -0.03, 0.03, 4.2, 0.03, -0.03, -4.2, -0.03, 0.03, 4.16, 0.03, -0.02, -4.16, -0.05, 0.03, 3.97, 0.06, 0.0, -0.0, -0.53, 0.0, -0.01, 0.59, 0.09, 0.11, -0.0, -0.05, -0.1, 0.0, 0.08, -0.03, -0.07, 0.1, 0.0, -0.01, -0.0, -0.0, 0.02, 0.0, 0.01, 0.04, 0.08, 0.13, 0.0, 0.05, 0.11, 0.01, -0.58, -0.11, -0.36, 0.07, 0.01, -0.68], "structure": {"cell_A": [[3.29, 0.0, 0.0], [0.0, 14.506, 0.0], [0.0, 0.0, 44.8]], "symbols": "F Mn F F Mn F F Mn F F Mn F F Mn F F Mn F F Mn F F Mn F F Mn F F Mn F F Mn F F Mn F F Mn F F Mn F F Mn F F Mn F F Mn F F Mn F F Mn F F Mn F F Mn F F Mn F F Mn F F Mn F Se Se Ti Se Ti Ti Ti Ti Se Ti Ti Se Ti Ti Ti Ti Se Ti Se Se Ti Se Ti Ti Ti Ti Se Ti Ti Se Ti Ti Ti Ti Se Ti", "substrate_atoms": 72, "positions_from_the_learned_potential_A": [[0.0, 1.47, 6.94], [1.64, 2.42, 7.89], [0.0, 3.37, 8.83], [1.64, 0.95, 9.36], [0.0, 4.84, 10.3], [1.64, 3.89, 11.25], [0.0, 1.47, 11.77], [1.64, 2.42, 12.72], [0.0, 3.37, 13.67], [1.64, 0.95, 14.19], [0.0, 4.84, 15.14], [1.64, 3.89, 16.09], [0.0, 1.47, 16.61], [1.64, 2.42, 17.56], [0.0, 3.37, 18.5], [1.64, 0.95, 19.03], [0.0, 4.84, 19.97], [1.64, 3.89, 20.92], [0.0, 1.47, 21.44], [1.64, 2.42, 22.39], [0.0, 3.37, 23.34], [1.64, 0.95, 23.86], [0.0, 0.0, 24.81], [1.64, 3.89, 25.76], [0.0, 6.31, 6.94], [1.64, 7.25, 7.89], [0.0, 8.2, 8.83], [1.64, 5.78, 9.36], [0.0, 9.67, 10.3], [1.64, 8.72, 11.25], [0.0, 6.31, 11.77], [1.64, 7.25, 12.72], [0.0, 8.2, 13.67], [1.64, 5.78, 14.19], [0.0, 9.67, 15.14], [1.64, 8.72, 16.09], [0.0, 6.31, 16.61], [1.64, 7.25, 17.56], [0.0, 8.2, 18.5], [1.64, 5.78, 19.03], [0.0, 9.67, 19.97], [1.64, 8.72, 20.92], [0.0, 6.31, 21.44], [1.64, 7.25, 22.39], [0.0, 8.2, 23.34], [1.64, 5.78, 23.86], [0.0, 4.84, 24.81], [1.64, 8.72, 25.76], [0.0, 11.14, 6.94], [1.64, 12.09, 7.89], [0.0, 13.04, 8.83], [1.64, 10.62, 9.36], [0.0, 0.0, 10.3], [1.64, 13.56, 11.25], [0.0, 11.14, 11.77], [1.64, 12.09, 12.72], [0.0, 13.04, 13.67], [1.64, 10.62, 14.19], [0.0, 0.0, 15.14], [1.64, 13.56, 16.09], [0.0, 11.14, 16.61], [1.64, 12.09, 17.56], [0.0, 13.04, 18.5], [1.64, 10.62, 19.03], [0.0, 0.0, 19.97], [1.64, 13.56, 20.92], [0.0, 11.14, 21.44], [1.64, 12.09, 22.39], [0.0, 13.04, 23.34], [1.64, 10.62, 23.86], [0.0, 9.67, 24.81], [1.64, 13.56, 25.76], [1.65, 1.88, 37.86], [3.29, 9.37, 37.53], [0.0, 3.54, 36.93], [1.64, 13.01, 37.19], [3.29, 0.38, 36.48], [3.29, 7.02, 36.16], [0.0, 11.55, 35.89], [1.64, 9.18, 35.73], [1.64, 5.09, 35.83], [1.64, 2.36, 35.19], [1.64, 13.68, 34.55], [1.65, 11.06, 34.02], [1.64, 6.92, 33.91], [3.29, 4.58, 33.85], [0.0, 9.13, 33.45], [3.29, 1.11, 33.2], [1.64, 3.01, 32.66], [0.0, 12.35, 32.58], [0.0, 6.82, 32.03], [1.65, 14.12, 31.85], [1.64, 5.07, 31.24], [3.29, 10.28, 31.21], [1.64, 8.35, 30.77], [1.64, 1.9, 30.22], [1.64, 11.87, 30.0], [0.0, 14.21, 29.92], [3.29, 3.82, 29.71], [3.29, 6.46, 29.44], [3.29, 9.67, 28.79], [3.29, 12.23, 28.05], [3.29, 1.94, 27.82], [1.64, 4.44, 27.86], [1.64, 14.25, 27.61], [1.64, 7.89, 27.65], [3.29, 6.18, 26.81], [1.64, 10.59, 26.81]], "relaxed_positions_A": [[0.0, 1.47, 6.94], [1.64, 2.42, 7.89], [0.0, 3.37, 8.83], [1.64, 0.95, 9.36], [0.0, 4.84, 10.3], [1.64, 3.89, 11.25], [0.0, 1.47, 11.77], [1.64, 2.42, 12.72], [0.0, 3.37, 13.67], [1.64, 0.95, 14.19], [0.0, 4.84, 15.14], [1.64, 3.89, 16.09], [0.0, 1.47, 16.61], [1.64, 2.42, 17.56], [0.0, 3.37, 18.5], [1.64, 0.95, 19.03], [0.0, 4.84, 19.97], [1.64, 3.87, 20.92], [-0.0, 1.45, 21.41], [1.64, 2.33, 22.37], [-0.0, 3.29, 23.27], [1.64, 0.98, 23.93], [0.0, 0.24, 25.12], [1.64, 3.73, 25.76], [0.0, 6.31, 6.94], [1.64, 7.25, 7.89], [0.0, 8.2, 8.83], [1.64, 5.78, 9.36], [0.0, 9.67, 10.3], [1.64, 8.72, 11.25], [0.0, 6.31, 11.77], [1.64, 7.25, 12.72], [0.0, 8.2, 13.67], [1.64, 5.78, 14.19], [0.0, 9.67, 15.14], [1.64, 8.72, 16.09], [0.0, 6.31, 16.61], [1.64, 7.25, 17.56], [0.0, 8.2, 18.5], [1.64, 5.78, 19.03], [0.0, 9.67, 19.97], [1.64, 8.71, 20.94], [-0.0, 6.31, 21.42], [1.64, 7.19, 22.38], [-0.0, 8.16, 23.33], [1.64, 5.64, 23.77], [-0.0, 4.66, 24.75], [1.64, 8.9, 25.63], [0.0, 11.14, 6.94], [1.64, 12.09, 7.89], [0.0, 13.04, 8.83], [1.64, 10.62, 9.36], [0.0, 0.0, 10.3], [1.64, 13.56, 11.25], [0.0, 11.14, 11.77], [1.64, 12.09, 12.72], [0.0, 13.04, 13.67], [1.64, 10.62, 14.19], [0.0, 0.0, 15.14], [1.64, 13.56, 16.09], [0.0, 11.14, 16.61], [1.64, 12.09, 17.56], [0.0, 13.04, 18.5], [1.64, 10.62, 19.03], [0.0, 0.0, 19.97], [1.64, 13.56, 20.88], [0.0, 11.14, 21.56], [1.64, 12.28, 22.48], [-0.0, 13.22, 23.39], [1.64, 10.79, 23.96], [0.0, 9.75, 24.62], [1.64, 13.37, 25.66], [1.65, 1.93, 37.93], [3.29, 9.42, 37.6], [-0.0, 3.6, 37.0], [1.64, 13.07, 37.26], [3.29, 0.44, 36.54], [3.29, 7.08, 36.23], [0.0, 11.61, 35.96], [1.64, 9.23, 35.79], [1.64, 5.15, 35.9], [1.64, 2.42, 35.26], [1.64, 13.74, 34.61], [1.65, 11.12, 34.09], [1.64, 6.98, 33.98], [3.29, 4.63, 33.92], [0.0, 9.19, 33.52], [3.29, 1.17, 33.26], [1.64, 3.06, 32.73], [0.0, 12.4, 32.65], [-0.0, 6.83, 32.07], [1.64, 14.17, 31.9], [1.64, 5.1, 31.24], [3.29, 10.32, 31.27], [1.64, 8.4, 30.83], [1.64, 1.95, 30.29], [1.64, 11.92, 30.06], [-0.0, 14.26, 29.95], [3.29, 3.86, 29.72], [3.29, 6.54, 29.42], [3.29, 9.71, 28.82], [3.29, 12.3, 28.1], [3.29, 1.93, 27.85], [1.64, 4.48, 27.86], [1.64, 14.24, 27.57], [1.64, 7.96, 27.62], [3.29, 6.22, 26.75], [1.64, 10.67, 26.88]], "largest_force_eV_per_A": 0.04}, "run_times": ["structure search with the learned potential PET-MAD and D3 (108 atoms): 148 s on 16 vCPUs (Intel Xeon).", "r²SCAN+rVV10 potentials and edges of a bulk crystal in our DFT code (6 atoms): 6 s on 16 vCPUs (AMD EPYC).", "HSE06 band edges of a bulk crystal in our DFT code (6 atoms): 20 s on 16 vCPUs (Intel Xeon).", "r²SCAN+rVV10 relaxation of a slab in our DFT code, 8 runs (36 to 108 atoms): 71 to 3,950 s each on 16 vCPUs (Intel Xeon).", "r²SCAN+rVV10 single point of a slab in our DFT code, 3 runs (108 atoms): 212 to 688 s each on 60 vCPUs (AMD EPYC, Intel Xeon).", "r²SCAN+rVV10 single point of a slab in our DFT code, 4 runs (36 to 72 atoms): 40 to 207 s each on 16 vCPUs (Intel Xeon).", "r²SCAN+rVV10 relaxation of a slab in our DFT code, 2 runs (108 atoms): 11,867 to 15,766 s each on 16 vCPUs (Intel Xeon)."]}